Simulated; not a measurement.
{"formula": "Pd12P5", "space_group": "I4/m", "property": "orbital make-up of the electronic states", "method": {"name": "r²SCAN, with Löwdin's projections of the states", "program": "our DFT code", "known_error": "In our tests on 61 crystals, our DFT code and VASP agreed within 0.05 eV on a centre and 1 point on a share nine times in ten, but another choice of orbitals often changes a share by 10 to 60% of itself, and typically moves a centre by 0.1 eV, or by 0.3 for an early metal's d and 0.7 for a metal's p."}, "notes": ["Our DFT code projects the states on free atoms' orbitals, made orthogonal by Löwdin's method, and our own script averages over energy, so counts and shares are approximate.", "A shell's centre is the mean energy of the middle 80% of its filled states, over all its element's atoms, and its marks are the means around their 10% and 90% points. Its count includes its share of the bonds, so a formally empty shell has one too.", "Energies are from the Fermi level, and states are counted down to −12 eV, or −17 for P 3p. A shell may have gaps between its marks, so its centre is a mean and needn't be a level. Weight in a distant band can pull a mark far out, and the centre too.", "Densities of states are of both spins, and are converged to about 5%, except beside narrow peaks and in dips. Those at the Fermi level are averaged over about 0.1 eV, so beside a steep edge they take in its tail.", "The rest of the states lies in shells that aren't named, such as most elements' outer s, or in no orbital, as between the atoms. Most metals' empty p shells aren't projected on, so their neighbours' counts and shares take in part of that weight."], "structure": {"cell": {"a": 9.403, "c": 5.624}, "sites": [["Pd", "8h", 0.0421, 0.3629, 0], ["Pd", "16i", 0.1269, 0.8314, 0.2526], ["P", "2a", 0, 0, 0], ["P", "8h", 0.203, 0.5566, 0]], "relaxed_in": "r²SCAN", "starting_structure": "a guess, made by putting other elements into another crystal's structure, and relaxing or resizing it with learned potentials"}, "values": {"filled_shells": {"Pd 4d": {"electrons_per_atom": 9.1, "centre_eV": -3.56, "lower_mark_eV": -6.0, "upper_mark_eV": -1.6}, "P 3p": {"electrons_per_atom": 3.5, "centre_eV": -5.34, "lower_mark_eV": -7.2, "upper_mark_eV": -1.1}}, "states_at_the_fermi_level_per_eV_per_atom": 0.45, "mean_states_per_eV_per_atom_in_ranges_from_the_fermi_level": {"−1.5 to 0 eV": 0.44, "−0.3 to 0 eV": 0.4, "0 to 0.3 eV": 0.48, "0 to 1.5 eV": 0.43}, "shares_at_the_fermi_level_percent": {"Pd 4d": 52, "P 3p": 32, "the rest": 16}, "states_at_the_fermi_level_per_eV_per_atom_of_its_element": {"Pd 4d": 0.33, "P 3p": 0.49}}, "ground_state": {"method": "r²SCAN", "program": "our DFT code", "energy_above_hull_meV_per_atom": 65, "magnetic_order": "none"}, "notes_on_the_results": {"notes": ["Within 1.5 eV of the Fermi level the density of states, per eV and atom and averaged over about 0.1 eV, is highest (0.94) at the lower end of that range. Within 1.5 eV of the Fermi level it is lowest (0.27) at −0.40 eV."]}, "run_times": {"this_property": ["Our DFT code, r²SCAN single point with density of states (17 atoms, 8×8×8 k-mesh, 14×14×14 k-mesh for the density of states): 65 s on 16 vCPUs (AMD EPYC)."]}}